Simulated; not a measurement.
{"formula": "SrPd2P", "space_group": "Pnma", "property": "plasma frequency and Fermi velocity", "method": {"name": "r²SCAN", "program": "The DFT code and BoltzTraP2 26.3.1", "known_error": "In our tests on 28 metals, its plasma frequencies missed the measured ones by 13% in the median and were mostly too high, most of all in the magnets Fe and FeSn, at 1.7 and 2.6 times the measured."}, "notes": ["BoltzTraP2 interpolated the bands from 819 irreducible k-points. The sums over the Fermi surface are at 300 K, without spin–orbit coupling. The plasma frequency is Drude's, unscreened. All electrons are taken to have one mean free path λ, which isn't calculated. Correlations that make electrons heavier are left out."], "structure": {"cell": {"a": 7.691, "b": 6.851, "c": 5.693}, "sites": [["Sr", "4c", 0.0224, 0.25, 0.1316], ["Pd", "8d", 0.1688, 0.0505, 0.5902], ["P", "4c", 0.3629, 0.25, 0.858]], "relaxed_in": "r²SCAN", "starting_structure": "a guess, made by putting other elements into a known structure and scaling its cell"}, "values": {"plasma_frequency_eV": 2.3, "rms_fermi_velocity_1e5_m_per_s": 2.97, "resistivity_times_mean_free_path_1e-16_ohm_m2": 29.9, "lowest_plasma_frequency_eV": 1.26, "highest_plasma_frequency_eV": 2.95, "resistivity_times_mean_free_path_along_best_axis_1e-16_ohm_m2": 20.0, "resistivity_times_mean_free_path_along_worst_axis_1e-16_ohm_m2": 74.1}, "ground_state": {"method": "r²SCAN", "program": "dft", "energy_above_hull_meV_per_atom": 121, "magnetic_order": "none"}, "notes_on_the_results": {"notes": ["The plasma frequency is 2.95 eV along b, 2.37 along a and 1.26 along c, with a root mean square of 2.30. On their own k-mesh, these sums have 0.43 states per eV and atom at the Fermi level.", "The resistivity times λ is 20.0 × 10⁻¹⁶ Ω m² along b, 27.2 along a and 74.1 along c, with a harmonic mean of 29.9."]}, "run_times": {"this_property": ["r²SCAN single point with band energies, 7 runs (16 atoms, 160 k-points): from 10 s (bands at 54 k-points) to 37 s (bands at 819 k-points) on 16 vCPUs, summing to 2.7 min.", "BoltzTraP2, band interpolation and Boltzmann transport, 4 runs (16 atoms, 6 bands): from 2 s (54 irreducible k-points) to 5 s (819 irreducible k-points) on 4 vCPUs (AMD EPYC), summing to 12 s.", "Together these used 45 vCPU-minutes."]}}